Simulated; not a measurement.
{"subject": "Segregation of Pd to the Σ11 (332)[1-10] symmetric tilt boundary of Cu (fcc)", "series": ["Guests at the Σ11 (332)[1-10] symmetric tilt boundary of Cu (fcc), in which the guest changes", "Pd at the grain boundaries of Cu (fcc), in which the boundary changes", "Pd at the Σ11 (332)[1-10] symmetric tilt boundary of fcc metals, in which the host changes"], "method": "Plane-wave PAW r²SCAN, at a cutoff of 450 eV, with no spin–orbit coupling, zero-point energy or entropy. The periodic cell has 248 sites and one guest for every 1.20 nm² of the boundary, 10.1 Å from its images. Its size is fixed, and its second boundary, whose atoms are held, is 12.1 Å away. The learned potential PET-MAD proposed forms at the boundary from 25 starts. r²SCAN relaxed 7 of those forms, mostly the likeliest to be lowest. The perfect crystal, in a cell of 108 sites, was searched likewise. The starts had the guest both on sites and in holes, and an atom that it replaces goes to the perfect crystal. A guest beside a vacancy wasn't tried, and a large one may lie lower there. Relaxations ran to 0.015 eV/Å, looser than the program's default, on 4 k-points with a Gaussian smearing of 0.25 eV. Each energy is a single point on 21 k-points, at a smearing of 0.15 eV, with a search for lower electronic states, extrapolated to no smearing. In those the program solves a few k-points and interpolates to the rest, which isn't its default, and the search's trials take a coarser mesh. The other cells' meshes are about as dense. The other methods are such single points on r²SCAN's lowest structures, scaled to their own volume of Cu: PBEsol (360 eV, lengths × 0.9964) and RPBE (360 eV, lengths × 1.0269). Neighbours are an element's atoms up to 1.25 times as far as its nearest. A segregation energy is a form's energy less that of the guest's lowest form in the perfect crystal, so a negative one means that the boundary binds it. Whether the guest would dissolve or precipitate isn't tested.", "known_errors": "In our tests on 14 cases in metals, twice the area moved the lowest segregation energy by 0.04 eV on average (6% of the mean size, and at most 0.20 eV), and the change in the work of separation by 0.05 eV on average (5% of the mean size, and at most 0.39 eV). Harder searches on other potentials found a form over 0.05 eV lower, in the bulk or at the boundary, in none of 40 random cases, and on the faces in 1 of 40.", "lab_check": "This sort missed its lab check, of segregation energies in metals. Differences between guests' enthalpies in one metal were off by 0.43 eV, or 139% of their measured size. The median of three of our higher-energy boundaries stood for a polycrystal. Ours is the lowest site's energy at 0 K, while a measurement is made hot, and averages over many sites.", "clean_boundary": {"method": "r²SCAN", "crystal": "fcc", "sigma": 11, "disorientation_deg": 50.48, "energy_J_m2": 0.771, "excess_volume_A": 0.24, "work_of_separation_J_m2": 2.65, "roomiest_hole_radius_A": 2.02, "roomiest_hole_radius_in_the_bulk_A": 1.79, "repeat_in_coincidence_cells": 1, "found_by": "A search of 1,352 trials on interatomic potentials, ranked by the learned PET-MAD, varied the grains' slide, the boundary's number of atoms and its repeat, at the crystal's composition. r²SCAN relaxed the lowest candidates, and this is the lowest of those that ended soundly, or the simplest that ties with it."}, "in_the_perfect_crystal": [{"form": "in place of Cu", "r²SCAN": {"site_without_the_guest": {"neighbours": "12 Cu at a mean 2.53 Å", "Voronoi_volume_A3": 11.4}, "guest_to_neighbours_A": {"Cu": [2.57, 2.57, 2.57, 2.57, 2.57, 2.57, 2.57, 2.57, 2.57, 2.57, 2.57, 2.57]}, "guest_Voronoi_volume_A3": 12.0, "largest_move_of_the_host_A": 0.04, "guest_Bader_charge_e": -0.41}}], "at_the_boundary": [{"form": "in place of Cu, 1.5 Å from the plane (the roomiest site)", "such_places_per_nm2": 6.67, "r²SCAN": {"site_without_the_guest": {"neighbours": "12 Cu at a mean 2.63 Å", "Voronoi_volume_A3": 12.9}, "guest_to_neighbours_A": {"Cu": [2.55, 2.55, 2.57, 2.57, 2.62, 2.62, 2.65, 2.65, 2.73, 2.73, 2.85, 2.89, 3.08]}, "guest_Voronoi_volume_A3": 13.5, "largest_move_of_the_host_A": 0.07, "guest_Bader_charge_e": -0.37, "segregation_energy_eV": -0.26}}, {"form": "in place of Cu, 3.6 Å from the plane", "such_places_per_nm2": 6.67, "r²SCAN": {"site_without_the_guest": {"neighbours": "12 Cu at a mean 2.56 Å", "Voronoi_volume_A3": 11.9}, "guest_to_neighbours_A": {"Cu": [2.51, 2.54, 2.54, 2.57, 2.57, 2.64, 2.64, 2.64, 2.64, 2.7, 2.71, 2.72]}, "guest_Voronoi_volume_A3": 12.6, "largest_move_of_the_host_A": 0.13, "guest_Bader_charge_e": -0.39, "segregation_energy_eV": -0.12}}, {"form": "in place of Cu, 1.1 Å from the plane", "such_places_per_nm2": 6.67, "r²SCAN": {"site_without_the_guest": {"neighbours": "11 Cu at a mean 2.56 Å", "Voronoi_volume_A3": 12.4}, "guest_to_neighbours_A": {"Cu": [2.41, 2.53, 2.54, 2.58, 2.58, 2.59, 2.59, 2.65, 2.7, 2.71, 2.84]}, "guest_Voronoi_volume_A3": 13.3, "largest_move_of_the_host_A": 0.15, "guest_Bader_charge_e": -0.36, "segregation_energy_eV": -0.1}}, {"form": "in place of Cu, 0.7 Å from the plane", "such_places_per_nm2": 6.67, "r²SCAN": {"site_without_the_guest": {"neighbours": "12 Cu at a mean 2.55 Å", "Voronoi_volume_A3": 11.8}, "guest_to_neighbours_A": {"Cu": [2.54, 2.54, 2.57, 2.57, 2.59, 2.59, 2.61, 2.63, 2.63, 2.65, 2.66, 2.67]}, "guest_Voronoi_volume_A3": 12.6, "largest_move_of_the_host_A": 0.11, "guest_Bader_charge_e": -0.41, "segregation_energy_eV": -0.1}}, {"form": "in place of Cu, 3.3 Å from the plane", "such_places_per_nm2": 6.67, "r²SCAN": {"site_without_the_guest": {"neighbours": "12 Cu at a mean 2.54 Å", "Voronoi_volume_A3": 11.5}, "guest_to_neighbours_A": {"Cu": [2.55, 2.55, 2.55, 2.57, 2.57, 2.57, 2.58, 2.59, 2.59, 2.61, 2.63, 2.63]}, "guest_Voronoi_volume_A3": 12.2, "largest_move_of_the_host_A": 0.09, "guest_Bader_charge_e": -0.41, "segregation_energy_eV": -0.03}}, {"form": "in place of Cu, 1.4 Å from the plane", "such_places_per_nm2": 6.67, "r²SCAN": {"site_without_the_guest": {"neighbours": "12 Cu at a mean 2.54 Å", "Voronoi_volume_A3": 11.5}, "guest_to_neighbours_A": {"Cu": [2.52, 2.52, 2.52, 2.56, 2.56, 2.57, 2.57, 2.6, 2.62, 2.62, 2.7, 2.7]}, "guest_Voronoi_volume_A3": 12.2, "largest_move_of_the_host_A": 0.09, "guest_Bader_charge_e": -0.42, "segregation_energy_eV": -0.02}}, {"form": "in place of Cu, 3.0 Å from the plane (the tightest site)", "such_places_per_nm2": 6.67, "r²SCAN": {"site_without_the_guest": {"neighbours": "12 Cu at a mean 2.53 Å", "Voronoi_volume_A3": 11.4}, "guest_to_neighbours_A": {"Cu": [2.55, 2.55, 2.56, 2.56, 2.56, 2.57, 2.57, 2.59, 2.59, 2.59, 2.59, 2.63]}, "guest_Voronoi_volume_A3": 12.1, "largest_move_of_the_host_A": 0.08, "guest_Bader_charge_e": -0.41, "segregation_energy_eV": 0.01}}], "lowest_form": {"segregation_energy_eV": {"r²SCAN": -0.26, "PBEsol": -0.24, "RPBE": -0.18}, "agreement": "The methods agree on the sign. In r²SCAN, PBEsol and RPBE the boundary binds the guest. They span 0.08 eV, or 31% of the largest."}, "cohesion": {"method": "The cell is parted at the weakest cut that was found for the clean boundary (others may be as weak) by 13 Å of vacuum, with a dipole correction, and relaxed. The change in the work of separation is the guest's energy on the faces less that in its lowest form at the boundary (Rice and Wang's measure), so a positive one strengthens it and a negative one embrittles it. This is ideal brittle parting, with no plasticity, and it matters only as far as the guest gathers there. r²SCAN relaxed 5 of the potential's forms on the faces.", "lab_check": "This sort passed its lab check, of the sign of a guest's effect on cohesion in metals. Most of those measurements are loose, and the size of the change is unchecked.", "with_the_guest_in_its_lowest_form_on_or_just_under_either_face": {"form": "in place of Cu, 0.5 Å beneath the outermost plane of a face, though open to the vacuum", "r²SCAN": {"site_without_the_guest": {"neighbours": "9 Cu at a mean 2.52 Å"}, "guest_to_neighbours_A": {"Cu": [2.56, 2.56, 2.56, 2.57, 2.57, 2.57, 2.58, 2.6, 2.6]}, "largest_move_of_the_host_A": 0.08, "guest_Bader_charge_e": -0.39, "change_in_work_function_eV": 0.0, "segregation_energy_eV": -0.17}, "change_in_work_of_separation_eV_per_guest": {"r²SCAN": 0.08, "PBEsol": 0.11, "RPBE": 0.06}, "at_this_coverage": {"r²SCAN": {"J_m2": 0.01, "percent_of_the_clean_work": 0.4}}, "agreement": "The methods agree on the sign. In r²SCAN, PBEsol and RPBE it raises the work of separation of the boundary. They span 0.05 eV, or 45% of the largest."}, "with_the_guest_left_where_that_cut_finds_it": {"form": "in place of Cu, 1.2 Å beneath the outermost plane of a face, though open to the vacuum", "r²SCAN": {"site_without_the_guest": {"neighbours": "9 Cu at a mean 2.52 Å"}, "guest_to_neighbours_A": {"Cu": [2.55, 2.56, 2.56, 2.56, 2.57, 2.57, 2.6, 2.6, 2.67]}, "largest_move_of_the_host_A": 0.08, "guest_Bader_charge_e": -0.38, "change_in_work_function_eV": 0.01, "segregation_energy_eV": -0.13}, "change_in_work_of_separation_eV_per_guest": {"r²SCAN": 0.12, "PBEsol": 0.15, "RPBE": 0.1}, "at_this_coverage": {"r²SCAN": {"J_m2": 0.02, "percent_of_the_clean_work": 0.6}}, "agreement": "The methods agree on the sign. In r²SCAN, PBEsol and RPBE it raises the work of this parting, which isn't the easiest. They span 0.05 eV, or 33% of the largest."}}, "structure": {"about": "The lowest form at the boundary, relaxed in r²SCAN, in Å, from the guest outwards. The boundary is normal to z.", "cell": [[10.113, 0.0, 0.0], [5.057, 11.859, 0.0], [0.0, 0.0, 24.108]], "atoms": "Pd 0.00 0.00 0.00; Cu -1.29 -1.98 -0.95; Cu 1.29 -1.98 -0.95; Cu 2.57 0.05 -0.03; Cu -2.57 0.05 -0.04; Cu -1.28 0.80 2.14; Cu 1.28 0.80 2.14; Cu -1.28 2.32 0.04; Cu 1.28 2.32 0.04; Cu -1.27 1.14 -2.14; Cu 1.27 1.14 -2.14; Cu 0.00 -1.31 2.53; Cu 0.00 -0.92 -2.74; Cu 0.00 -2.96 0.85; Cu 0.00 2.94 2.04; Cu 2.53 -1.32 2.52; Cu -2.53 -1.32 2.52; Cu 0.00 3.36 -1.85; Cu -2.53 -0.92 -2.75; Cu 2.53 -0.92 -2.75; Cu 2.54 -2.98 0.85; Cu -2.53 -2.98 0.85; Cu 0.00 -4.16 -1.25; Cu -3.80 -1.93 -0.93; Cu 3.80 -1.93 -0.93; Cu -2.54 2.96 2.05; Cu 2.54 2.96 2.05; Cu -3.80 0.78 2.10; Cu 3.80 0.78 2.10; Cu 3.80 2.31 0.04; Cu -3.80 2.31 0.04; Cu -3.79 1.14 -2.13; Cu 3.79 1.13 -2.13; Cu 0.00 1.80 4.16; Cu -2.53 3.37 -1.85; Cu 2.53 3.37 -1.85; Cu -1.26 -3.08 -3.18; Cu 1.27 -3.08 -3.18; Cu 0.00 4.61 0.38; Cu 1.27 -0.35 4.44; Cu -1.27 -0.35 4.45; Cu 0.00 2.23 -4.08; Cu -1.26 0.12 -4.58; Cu 1.27 0.12 -4.58; Cu 1.26 -3.61 2.85; Cu -1.26 -3.61 2.85; Cu -2.53 -4.16 -1.25; Cu 2.54 -4.16 -1.25; Cu 5.06 0.06 -0.05; Cu -2.53 1.80 4.15; Cu 2.53 1.80 4.15; Cu -2.53 4.61 0.38; Cu 2.54 4.61 0.38; Cu -2.53 2.23 -4.07; Cu 2.53 2.23 -4.07; Cu -1.26 -5.14 0.80; Cu 1.26 -5.14 0.80; Cu 0.00 -2.55 4.74; Cu 0.00 -1.99 -5.09; Cu -1.26 4.01 3.81; Cu 1.26 4.01 3.81; Cu -5.06 -1.32 2.52; Cu -3.79 -3.07 -3.17; Cu -5.05 -0.92 -2.75; Cu -3.79 -0.35 4.43; Cu 3.79 -0.35 4.43; Cu -1.26 5.56 -1.54; Cu 1.27 5.56 -1.54; Cu -5.06 -2.98 0.85; Cu -1.26 4.42 -3.76; Cu 1.27 4.42 -3.76; Cu -3.79 0.12 -4.58; Cu 2.53 -2.55 4.74; Cu -2.53 -2.56 4.74; Cu 3.79 0.12 -4.58; Cu -3.79 -3.62 2.86; Cu -2.53 -1.99 -5.09; Cu 2.53 -1.99 -5.09; Cu 5.06 2.96 2.04; Cu 0.00 -5.26 -3.48; Cu 5.06 3.37 -1.85; Cu 0.00 0.69 6.37; Cu -3.79 -5.15 0.80; Cu 0.00 1.16 -6.42; Cu 0.00 -5.86 2.94; Cu -5.05 -4.15 -1.25; Cu 3.80 4.02 3.82; Cu 5.06 1.80 4.15; Cu -2.53 -5.26 -3.48; Cu 2.53 -5.26 -3.48; Cu -1.26 2.87 6.07; Cu 1.27 2.87 6.07; Cu 5.06 4.61 0.38; Cu 5.06 2.23 -4.07; Cu -2.53 0.69 6.37; Cu 2.53 0.69 6.37; Cu 3.80 5.56 -1.54; Cu 3.80 4.42 -3.77; Cu -1.26 -1.50 6.66; Cu 1.27 -1.50 6.66; Cu -1.26 -4.19 -5.40; Cu 1.27 -4.19 -5.40; Cu -1.26 3.31 -5.99; Cu 1.27 3.31 -5.99; Cu -2.53 1.16 -6.42; Cu 2.53 1.16 -6.42; Cu -2.53 -5.86 2.94; Cu 2.53 -5.86 2.94; Cu -1.26 -4.79 5.02; Cu 1.27 -4.79 5.02; Cu -1.26 -0.89 -7.03; Cu 1.27 -0.89 -7.03; Cu -5.06 -2.55 4.74; Cu -5.05 -1.99 -5.09; Cu 0.00 5.02 5.63; Cu -6.32 -3.07 -3.17; Cu -3.79 2.87 6.07; Cu 3.80 2.87 6.07; Cu -3.79 -1.50 6.66; Cu 3.79 -1.50 6.66; Cu -3.79 -4.18 -5.40; Cu -6.32 -3.62 2.86; Cu 3.79 3.31 -5.99; Cu 0.00 -3.69 6.97; Cu -3.79 -4.79 5.02; Cu 0.00 5.49 -5.69; Cu 0.00 -3.12 -7.31; Cu -2.53 5.02 5.63; Cu 2.53 5.02 5.63; Cu -3.79 -0.89 -7.03; Cu 3.79 -0.89 -7.03; Cu -5.05 -5.25 -3.47; Cu 5.06 0.69 6.37; Cu -6.32 -5.15 0.80; Cu 5.06 1.16 -6.42; Cu -2.53 -3.69 6.96; Cu 2.53 -3.69 6.96; Cu -5.05 -5.86 2.94; Cu -2.53 5.49 -5.69; Cu 2.53 5.49 -5.69; Cu -2.53 -3.12 -7.31; Cu 2.53 -3.12 -7.31; Cu 6.32 4.02 3.82; Cu 6.32 5.56 -1.54; Cu -1.26 1.75 8.29; Cu 1.27 1.75 8.29; Cu 6.32 4.42 -3.77; Cu 0.00 -0.43 8.58; Cu -1.26 2.17 -8.24; Cu 1.27 2.17 -8.24; Cu 0.00 3.95 7.99; Cu -2.53 -0.43 8.58; Cu 2.53 -0.43 8.58; Cu 0.00 4.39 -7.91; Cu 5.06 5.02 5.64; Cu 0.00 0.19 -9.11; Cu -2.53 3.95 7.99; Cu 2.53 3.95 7.99; Cu -3.79 1.75 8.29; Cu 3.80 1.75 8.29; Cu -6.32 -4.18 -5.40; Cu 6.32 3.31 -5.99; Cu -3.79 2.17 -8.24; Cu 3.80 2.17 -8.24; Cu -1.26 -2.61 8.89; Cu 1.27 -2.61 8.89; Cu -5.05 -3.69 6.97; Cu -6.32 -4.79 5.02; Cu -1.26 -5.32 -7.62; Cu 1.27 -5.32 -7.62; Cu 5.06 5.49 -5.69; Cu -2.53 4.39 -7.91; Cu 2.53 4.39 -7.91; Cu -5.05 -3.12 -7.31; Cu -2.53 0.19 -9.11; Cu 2.53 0.19 -9.11; Cu -1.26 -2.06 -9.19; Cu 1.27 -2.06 -9.19; Cu -1.26 -5.80 7.47; Cu 1.27 -5.80 7.48; Cu -5.06 -0.43 8.58; Cu -3.79 -2.61 8.89; Cu 3.79 -2.61 8.89; Cu -3.79 -5.32 -7.62; Cu -3.79 -2.06 -9.19; Cu 3.80 -2.06 -9.19; Cu -3.79 -5.80 7.47; Cu 5.06 3.95 7.99; Cu 5.06 4.39 -7.91; Cu 5.06 0.19 -9.11; Cu 0.00 -4.76 9.32; Cu 0.00 -4.36 -9.54; Cu 0.00 3.23 -10.01; Cu 0.00 2.81 10.21; Cu -1.26 0.61 10.52; Cu 1.27 0.61 10.52; Cu -2.53 -4.76 9.32; Cu 2.53 -4.76 9.32; Cu -2.53 -4.36 -9.54; Cu 2.53 -4.36 -9.54; Cu -2.53 3.23 -10.01; Cu 2.53 3.23 -10.01; Cu -2.53 2.81 10.21; Cu 2.53 2.81 10.20; Cu 0.00 -1.53 10.80; Cu -3.79 0.61 10.52; Cu 3.80 0.61 10.52; Cu -2.53 -1.53 10.80; Cu 2.53 -1.53 10.80; Cu -1.26 5.05 9.93; Cu 1.27 5.04 9.93; Cu -6.32 -5.32 -7.62; Cu -1.26 -0.53 -11.25; Cu 1.27 -0.53 -11.25; Cu -6.32 -5.80 7.47; Cu -1.26 5.40 -9.96; Cu 1.27 5.40 -9.96; Cu 0.00 -2.70 -11.20; Cu -5.06 -4.76 9.32; Cu -5.05 -4.36 -9.54; Cu 5.06 3.23 -10.01; Cu 5.06 2.81 10.21; Cu 3.79 5.05 9.93; Cu 0.00 1.57 -11.68; Cu -2.53 -2.70 -11.20; Cu 2.53 -2.70 -11.20; Cu -1.26 -3.75 11.14; Cu 1.27 -3.75 11.14; Cu -3.79 -0.53 -11.25; Cu 3.80 -0.53 -11.25; Cu 3.80 5.40 -9.96; Cu -5.05 -1.53 10.80; Cu -2.53 1.57 -11.68; Cu 2.53 1.57 -11.68; Cu -3.79 -3.75 11.14; Cu -5.05 -2.70 -11.20; Cu -1.26 3.87 -12.02; Cu 1.27 3.87 -12.02; Cu 6.32 5.05 9.93; Cu 5.06 1.57 -11.68; Cu 6.32 5.40 -9.96; Cu 3.80 3.87 -12.02; Cu 0.00 -5.74 12.00; Cu -6.32 -3.75 11.14; Cu -2.53 -5.74 12.00; Cu 2.53 -5.74 12.00; Cu 6.32 3.87 -12.02; Cu -5.05 -5.74 12.00"}, "run_times": ["relaxations with the learned potential PET-MAD, which propose the guest's sites, 3 runs (108 to 248 atoms): 156 to 411 s each on 16 vCPUs (AMD EPYC).", "r²SCAN relaxation, 4 runs (108 to 109 atoms): 95 to 581 s each on 8 vCPUs (AMD EPYC, Intel Xeon).", "r²SCAN single point, with a search for lower electronic states, in the DFT code, 2 runs (108 atoms): 354 to 399 s each on 16 vCPUs (AMD EPYC).", "PBEsol stresses of the perfect crystal, for its lattice, in the DFT code (1 atoms): 4 s on 16 vCPUs (AMD EPYC).", "PBEsol single point, with a search for lower electronic states, in the DFT code, 2 runs (108 atoms): 319 to 755 s each on 8 vCPUs (AMD EPYC, AMD EPYC 9755).", "RPBE stresses of the perfect crystal, for its lattice, in the DFT code (1 atoms): 5 s on 16 vCPUs (AMD EPYC).", "RPBE single point, with a search for lower electronic states, in the DFT code, 2 runs (108 atoms): 466 to 731 s each on 8 vCPUs (AMD EPYC, Intel Xeon).", "r²SCAN relaxation, 9 runs (248 atoms): 231 to 471 s each on 16 vCPUs (AMD EPYC).", "r²SCAN single point, with a search for lower electronic states, in the DFT code (248 atoms): 1,270 s on 32 vCPUs (Intel Xeon).", "r²SCAN single point, with a search for lower electronic states, in the DFT code, 10 runs (248 atoms): 73 to 113 s each on one H100.", "PBEsol single point, with a search for lower electronic states, in the DFT code, 3 runs (248 atoms): 38 to 64 s each on one H100.", "PBEsol single point, with a search for lower electronic states, in the DFT code, 2 runs (248 atoms): 46 to 56 s each on one H200.", "RPBE single point, with a search for lower electronic states, in the DFT code, 3 runs (248 atoms): 55 to 61 s each on one H100.", "RPBE single point, with a search for lower electronic states, in the DFT code, 2 runs (248 atoms): 44 to 61 s each on one H200.", "r²SCAN relaxation (248 atoms): 18 s on one H200.", "r²SCAN relaxation, 6 runs (248 atoms): 19 to 26 s each on one H100.", "r²SCAN single point, with a search for lower electronic states, in the DFT code (248 atoms): 106 s on one H200."]}